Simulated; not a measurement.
{"material": "Fm-3m LiF(100) on C2/c Y₂MoO₆(100)", "family": "junctions of semiconductors and insulators", "design": {"substrate": "Y2MoO6", "film": "LiF", "fit": 1}, "method": "One abrupt interface between two stoichiometric slabs in vacuum, at 0 K, with the film strained to the substrate. Indices are on the axes of each space group's standard setting. Each crystal was relaxed beforehand in r²SCAN+rVV10 in VASP. The learned potential PET-MAD ranked its faces and endings, and with D3 chose the arrangement, and but for magnetic metals and some other magnets set the film's thinning and inner displacements and each slab's far face, which DFT holds as they are. r²SCAN+rVV10 in our DFT code (PAW, 480 eV, dipole correction) relaxed up to 6 Å on each side of the interface, and the same atoms of each slab alone, for up to three pairs of endings. The values are those of the pair with the highest work of separation less the cost of its two cuts, which is the potential's less what the bare slabs gain in DFT. Band edges are those of the unstrained bulk crystals in HSE06, plus any spin–orbit shift from r²SCAN in VASP, lined up by the atoms' potentials in each slab's middle, and followed to the interface along any field there.", "check_against_measurements": {"summary": "The valence offsets were compared with published measurements on 103 pairs, whatever face was measured, and the conduction offsets on 40, many of them derived from measured gaps. They were 0.91 and 0.93 eV off (root mean square). Half of the valence offsets were within 0.38 eV, but 19 missed by over 1 eV, and the worst by 3.9 eV. Sorted afterwards, those with a face that is said to be made neutral by a partly filled plane, or with a warning of a field, did no better than predicting no change, and those with a gap of over 6 eV were about 1.2 eV off. The work and the dipole are unchecked. About a fifth of the library was added after this comparison: most of its magnets, ordered alloys and semimetals, every crystal of over 24 atoms, and those with Pr, Nd or a noble gas.", "properties": {"valence offset": {"bar": "missed, with a mean error in a change of 0.92 eV, against a bar of 0.35 and 1.76 for predicting no change", "least_change_taken_as_resolved": "0.95 eV"}, "conduction offset": {"bar": "missed, with a mean error in a change of 0.70 eV, against a bar of 0.35 and 1.42 for predicting no change", "least_change_taken_as_resolved": "0.95 eV"}}}, "known_limit": "Our DFT code often warns that a k-mesh, which is shifted off Γ, lacks the crystal's symmetry. For 107 bulk crystals with that warning, the HSE06 gaps were within 0.1 eV of VASP's. Its effect on the slabs is untested.", "warnings": ["Only those faces of Y₂MoO₆ that have small cells were tried, so it may have one of lower energy.", "Nothing tests how far the two crystals would react in time, or whether this interface could be grown. Other faces, endings or oxygen contents can give very different values."], "substrate": {"formula": "Y2MoO6", "space_group": "C2/c", "lattice_lengths_A": [16.307, 10.98, 5.335], "face": "(100)", "cells_in_the_ending": 1, "outer_planes_before_relaxing": "O₄, Y₂Mo₂ at 1.1 Å, O₄ at 2.1 Å, O₄ at 2.5 Å", "on_the_relaxed_bare_face": "each element's outermost atom lies at a depth of 0.0 Å for O, 1.1 Å for Mo and 1.3 Å for Y", "hse06_gap_eV": 3.33, "r2scan_rvv10_gap_without_spin_orbit_coupling_eV": 2.3, "spin_orbit_coupling_included": true, "bare_ionisation_energy_eV": 6.96, "bare_electron_affinity_eV": 3.63}, "film": {"formula": "LiF", "space_group": "Fm-3m", "lattice_lengths_A": [3.966, 3.966, 3.966], "face": "(100)", "cells_in_the_ending": 1, "outer_planes_before_relaxing": "LiF, LiF at 2.0 Å", "on_the_relaxed_bare_face": "each element's outermost atom lies at a depth of 0.0 Å for F and 0.1 Å for Li", "note": "The lattice lengths are the unstrained crystal's, and the bare levels the strained film's.", "hse06_gap_eV": 11.85, "r2scan_rvv10_gap_without_spin_orbit_coupling_eV": 10.43, "spin_orbit_coupling_included": false, "bare_ionisation_energy_eV": 9.3, "bare_electron_affinity_eV": -2.55}, "fit": "8 cells of LiF(100) on 1 of Y₂MoO₆(100), with [011] along [001], in 58.6 Å² and 252 atoms; the film is strained by −2.1% and −4.9% in the plane and +2.7% along its normal", "values": {"valence_offset_eV": -3.01, "conduction_offset_eV": 5.5, "work_of_separation_J_per_m2": 0.81, "shortest_distance_across_A": 1.95, "interface_dipole_eV": -0.68, "alignment": "straddling (type I), with the lower conduction edge in Y₂MoO₆ and the higher valence edge in Y₂MoO₆"}, "standard_errors": {}, "definitions": {"valence_offset_eV": "The film's valence edge less the substrate's.", "conduction_offset_eV": "The film's conduction edge less the substrate's.", "work_of_separation_J_per_m2": "The energy to part the interface into two relaxed slabs, with the film still strained.", "shortest_distance_across_A": "The shortest distance between an atom of the substrate and one of the film.", "interface_dipole_eV": "How far joining raises the film's levels against the substrate's, from where a common vacuum level puts them."}, "search": ["the learned potential PET-MAD, with D3's dispersion, relaxed 32 placings, and has a work of separation of 0.93 J/m² for this one", "Y₂MoO₆ ends, before relaxing and in one cell of its face, in O₄, Y₂Mo₂ at 1.1 Å, O₄ at 2.1 Å, O₄ at 2.5 Å", "LiF ends, before relaxing and in one cell of its face, in LiF, LiF at 2.0 Å"], "other_endings": [], "bonding": "shortest distance across 1.95 Å (Li–O, the film's atom first); contacts within 1.17 times their covalent radii and 0.7 Å of both atoms' shortest: Li–O 6.8 per nm² at 1.95–2.03 Å, F–Y 3.4 per nm² at 2.32 Å", "structure": {"cell_A": [[5.335, 0.0, 0.0], [0.0, 10.98, 0.0], [0.0, 0.0, 56.0]], "symbols": "O O O O Y Y Mo Mo O O O O O O O O Y Y Y Y O O O O O O O O Mo Mo Y Y O O O O O O O O Y Y Mo Mo O O O O O O O O Y Y Y Y O O O O O O O O Mo Mo Y Y O O O O O O O O Y Y Mo Mo O O O O O O O O Y Y Y Y O O O O O O O O Mo Mo Y Y O O O O Li F Li F Li F Li F Li F Li F Li F Li F Li F Li F Li F Li F Li F Li F Li F Li F Li F Li F Li F Li F Li F Li F Li F Li F Li F Li F Li F Li F Li F Li F Li F Li F Li F Li F Li F Li F Li F Li F Li F Li F Li F Li F Li F Li F Li F Li F Li F Li F Li F Li F Li F Li F Li F Li F Li F Li F Li F Li F Li F Li F Li F Li F Li F Li F Li F Li F Li F Li F Li F Li F Li F Li F", "substrate_atoms": 108, "positions_from_the_learned_potential_A": [[0.94, 5.98, 7.36], [3.6, 5.01, 7.36], [2.69, 8.1, 7.46], [0.02, 2.88, 7.46], [4.08, 9.48, 8.65], [1.41, 1.5, 8.65], [1.72, 6.98, 8.47], [4.39, 4.0, 8.47], [0.35, 7.93, 9.26], [3.02, 3.05, 9.26], [0.26, 10.81, 9.47], [2.93, 0.17, 9.47], [2.49, 5.89, 9.74], [5.16, 5.09, 9.74], [3.06, 8.44, 10.09], [0.4, 2.54, 10.09], [4.23, 1.21, 11.05], [1.56, 9.77, 11.04], [4.27, 6.88, 11.0], [1.6, 4.1, 11.0], [2.84, 2.59, 12.15], [0.17, 8.39, 12.15], [3.38, 5.15, 12.27], [0.71, 5.83, 12.27], [0.27, 0.19, 12.43], [2.94, 10.79, 12.43], [0.08, 3.07, 12.67], [2.74, 7.91, 12.67], [4.01, 3.94, 13.42], [1.34, 7.04, 13.42], [1.73, 1.27, 13.65], [4.4, 9.71, 13.65], [2.78, 3.24, 14.58], [0.12, 7.74, 14.58], [4.83, 4.93, 14.68], [2.16, 6.05, 14.68], [3.52, 0.56, 15.13], [0.85, 10.42, 15.13], [0.23, 2.25, 15.23], [2.89, 8.73, 15.23], [1.28, 4.22, 16.17], [3.95, 6.76, 16.17], [4.33, 1.55, 16.39], [1.67, 9.43, 16.39], [2.94, 2.42, 17.14], [0.27, 8.56, 17.14], [2.73, 5.29, 17.36], [0.07, 5.69, 17.36], [4.98, 0.34, 17.54], [2.31, 10.64, 17.54], [0.18, 2.9, 17.65], [2.85, 8.08, 17.65], [1.45, 6.67, 18.78], [4.12, 4.31, 18.78], [1.45, 1.48, 18.78], [4.12, 9.5, 18.78], [0.05, 8.08, 19.91], [2.72, 2.9, 19.91], [0.59, 10.64, 20.02], [3.26, 0.34, 20.02], [2.83, 5.69, 20.2], [0.16, 5.29, 20.2], [2.63, 8.56, 20.41], [5.3, 2.42, 20.41], [1.23, 9.43, 21.17], [3.9, 1.55, 21.17], [4.28, 6.76, 21.39], [1.61, 4.22, 21.39], [0.0, 8.73, 22.33], [2.67, 2.25, 22.33], [2.04, 10.42, 22.43], [4.71, 0.56, 22.43], [0.74, 6.05, 22.88], [3.4, 4.93, 22.88], [2.78, 7.74, 22.97], [0.11, 3.24, 22.97], [3.83, 9.71, 23.91], [1.17, 1.27, 23.91], [1.55, 7.04, 24.13], [4.22, 3.94, 24.13], [0.14, 7.9, 24.85], [2.81, 3.08, 24.85], [5.29, 10.77, 25.14], [2.62, 0.21, 25.14], [2.2, 5.84, 25.27], [4.87, 5.15, 25.27], [2.72, 8.4, 25.41], [0.05, 2.58, 25.41], [4.0, 1.19, 26.55], [1.33, 9.79, 26.54], [4.01, 6.92, 26.52], [1.34, 4.05, 26.52], [2.57, 2.58, 27.53], [5.24, 8.39, 27.53], [3.12, 5.12, 27.72], [0.46, 5.86, 27.72], [5.32, 0.15, 28.09], [2.65, 10.82, 28.09], [5.24, 3.03, 28.26], [2.58, 7.94, 28.27], [3.85, 4.01, 28.97], [1.19, 6.96, 28.97], [1.46, 1.45, 29.01], [4.13, 9.52, 29.01], [2.87, 3.0, 30.07], [0.2, 7.96, 30.07], [4.67, 5.04, 30.07], [2.0, 5.92, 30.07], [2.36, 2.73, 48.56], [3.69, 1.36, 48.64], [3.69, 1.36, 46.58], [2.36, 2.73, 46.57], [2.35, 2.73, 44.53], [3.69, 1.36, 44.53], [3.69, 1.36, 42.49], [2.35, 2.73, 42.49], [2.35, 2.73, 40.45], [3.69, 1.36, 40.45], [3.69, 1.36, 38.42], [2.35, 2.73, 38.42], [2.36, 2.76, 36.36], [3.69, 1.33, 36.34], [3.68, 1.37, 34.24], [2.34, 2.69, 34.32], [2.46, 2.86, 31.98], [3.72, 1.38, 32.24], [2.36, 10.97, 48.56], [3.69, 9.6, 48.64], [3.69, 9.6, 46.58], [2.36, 10.97, 46.57], [2.35, 10.97, 44.53], [3.69, 9.6, 44.53], [3.69, 9.6, 42.49], [2.35, 10.97, 42.49], [2.35, 10.97, 40.45], [3.69, 9.6, 40.45], [3.69, 9.6, 38.42], [2.35, 10.97, 38.42], [2.36, 10.97, 36.45], [3.69, 9.62, 36.38], [3.7, 9.6, 34.5], [2.36, 10.96, 34.15], [2.38, 10.96, 32.15], [3.72, 9.86, 31.23], [2.36, 8.22, 48.56], [3.69, 6.85, 48.64], [3.69, 6.85, 46.58], [2.36, 8.22, 46.57], [2.35, 8.22, 44.53], [3.69, 6.85, 44.53], [3.69, 6.85, 42.49], [2.35, 8.22, 42.49], [2.35, 8.22, 40.45], [3.69, 6.85, 40.45], [3.69, 6.85, 38.42], [2.35, 8.22, 38.42], [2.35, 8.2, 36.38], [3.69, 6.87, 36.39], [3.7, 6.83, 34.24], [2.38, 8.27, 34.28], [2.25, 8.1, 32.35], [3.68, 6.97, 32.24], [2.36, 5.48, 48.56], [3.69, 4.11, 48.64], [3.69, 4.11, 46.58], [2.36, 5.48, 46.57], [2.35, 5.48, 44.53], [3.69, 4.11, 44.53], [3.69, 4.11, 42.49], [2.35, 5.48, 42.49], [2.35, 5.48, 40.45], [3.69, 4.11, 40.45], [3.69, 4.11, 38.42], [2.35, 5.48, 38.42], [2.35, 5.48, 36.35], [3.69, 4.09, 36.38], [3.67, 4.14, 34.32], [2.35, 5.49, 34.39], [2.33, 5.5, 32.03], [3.67, 4.18, 32.42], [5.02, 2.73, 48.56], [1.02, 1.36, 48.64], [1.02, 1.36, 46.58], [5.02, 2.73, 46.57], [5.02, 2.73, 44.53], [1.02, 1.36, 44.53], [1.02, 1.36, 42.49], [5.02, 2.73, 42.49], [5.02, 2.73, 40.45], [1.02, 1.36, 40.45], [1.02, 1.36, 38.42], [5.02, 2.73, 38.42], [5.02, 2.75, 36.38], [1.02, 1.34, 36.38], [1.04, 1.36, 34.5], [5.05, 2.68, 34.28], [4.92, 2.85, 32.35], [1.06, 1.1, 31.23], [5.02, 10.97, 48.56], [1.02, 9.6, 48.64], [1.02, 9.6, 46.58], [5.02, 10.97, 46.57], [5.02, 10.97, 44.53], [1.02, 9.6, 44.53], [1.02, 9.6, 42.49], [5.02, 10.97, 42.49], [5.02, 10.97, 40.45], [1.02, 9.6, 40.45], [1.02, 9.6, 38.42], [5.02, 10.97, 38.42], [5.02, 10.97, 36.44], [1.02, 9.62, 36.34], [1.01, 9.58, 34.24], [5.03, 10.97, 34.15], [5.05, 10.98, 32.16], [1.05, 9.57, 32.24], [5.02, 8.22, 48.56], [1.02, 6.85, 48.64], [1.02, 6.85, 46.58], [5.02, 8.22, 46.57], [5.02, 8.22, 44.53], [1.02, 6.85, 44.53], [1.02, 6.85, 42.49], [5.02, 8.22, 42.49], [5.02, 8.22, 40.45], [1.02, 6.85, 40.45], [1.02, 6.85, 38.42], [5.02, 8.22, 38.42], [5.03, 8.2, 36.36], [1.02, 6.87, 36.38], [1.0, 6.81, 34.32], [5.0, 8.27, 34.32], [5.12, 8.1, 31.98], [1.0, 6.78, 32.42], [5.02, 5.48, 48.56], [1.02, 4.11, 48.64], [1.02, 4.11, 46.58], [5.02, 5.48, 46.57], [5.02, 5.48, 44.53], [1.02, 4.11, 44.53], [1.02, 4.11, 42.49], [5.02, 5.48, 42.49], [5.02, 5.48, 40.45], [1.02, 4.11, 40.45], [1.02, 4.11, 38.42], [5.02, 5.48, 38.42], [5.02, 5.48, 36.35], [1.02, 4.09, 36.39], [1.04, 4.13, 34.24], [5.02, 5.46, 34.39], [5.0, 5.46, 32.04], [1.01, 3.99, 32.24]], "relaxed_positions_A": [[0.94, 5.98, 7.36], [3.6, 5.01, 7.36], [2.69, 8.1, 7.46], [0.02, 2.88, 7.46], [4.08, 9.48, 8.65], [1.41, 1.5, 8.65], [1.72, 6.98, 8.47], [4.39, 4.0, 8.47], [0.35, 7.93, 9.26], [3.02, 3.05, 9.26], [0.26, 10.81, 9.47], [2.93, 0.17, 9.47], [2.49, 5.89, 9.74], [5.16, 5.09, 9.74], [3.06, 8.44, 10.09], [0.4, 2.54, 10.09], [4.23, 1.21, 11.05], [1.56, 9.77, 11.04], [4.27, 6.88, 11.0], [1.6, 4.1, 11.0], [2.84, 2.59, 12.15], [0.17, 8.39, 12.15], [3.38, 5.15, 12.27], [0.71, 5.83, 12.27], [0.27, 0.19, 12.43], [2.94, 10.79, 12.43], [0.08, 3.07, 12.67], [2.74, 7.91, 12.67], [4.01, 3.94, 13.42], [1.34, 7.04, 13.42], [1.73, 1.27, 13.65], [4.4, 9.71, 13.65], [2.78, 3.24, 14.58], [0.12, 7.74, 14.58], [4.83, 4.93, 14.68], [2.16, 6.05, 14.68], [3.52, 0.56, 15.13], [0.85, 10.42, 15.13], [0.23, 2.25, 15.23], [2.89, 8.73, 15.23], [1.28, 4.22, 16.17], [3.95, 6.76, 16.17], [4.33, 1.55, 16.39], [1.67, 9.43, 16.39], [2.94, 2.42, 17.14], [0.27, 8.56, 17.14], [2.73, 5.29, 17.36], [0.07, 5.69, 17.36], [4.98, 0.34, 17.54], [2.31, 10.64, 17.54], [0.18, 2.9, 17.65], [2.85, 8.08, 17.65], [1.45, 6.67, 18.78], [4.12, 4.31, 18.78], [1.45, 1.48, 18.78], [4.12, 9.5, 18.78], [0.05, 8.08, 19.91], [2.72, 2.9, 19.91], [0.59, 10.64, 20.02], [3.26, 0.34, 20.02], [2.83, 5.69, 20.2], [0.16, 5.29, 20.2], [2.63, 8.56, 20.41], [5.3, 2.42, 20.41], [1.23, 9.43, 21.17], [3.9, 1.55, 21.17], [4.28, 6.76, 21.39], [1.61, 4.22, 21.39], [0.0, 8.73, 22.33], [2.67, 2.25, 22.33], [2.04, 10.42, 22.43], [4.71, 0.56, 22.43], [0.74, 6.05, 22.88], [3.4, 4.93, 22.88], [2.78, 7.74, 22.97], [0.11, 3.24, 22.97], [3.83, 9.71, 23.91], [1.17, 1.27, 23.91], [1.55, 7.04, 24.13], [4.22, 3.94, 24.13], [0.15, 7.9, 24.86], [2.81, 3.08, 24.86], [5.29, 10.77, 25.14], [2.62, 0.2, 25.14], [2.21, 5.83, 25.27], [4.88, 5.15, 25.26], [2.72, 8.4, 25.41], [0.05, 2.58, 25.41], [4.01, 1.19, 26.54], [1.34, 9.79, 26.54], [4.0, 6.93, 26.51], [1.34, 4.05, 26.51], [2.58, 2.59, 27.54], [5.25, 8.39, 27.54], [3.12, 5.12, 27.71], [0.46, 5.86, 27.71], [5.33, 0.15, 28.07], [2.66, 10.82, 28.08], [5.24, 3.03, 28.26], [2.58, 7.94, 28.26], [3.85, 4.0, 28.95], [1.18, 6.97, 28.95], [1.48, 1.44, 29.0], [4.14, 9.53, 29.0], [2.88, 2.99, 30.07], [0.21, 7.98, 30.07], [4.64, 5.05, 30.06], [1.97, 5.92, 30.05], [2.36, 2.73, 48.57], [3.7, 1.36, 48.66], [3.7, 1.36, 46.59], [2.36, 2.74, 46.58], [2.36, 2.74, 44.54], [3.69, 1.36, 44.54], [3.69, 1.36, 42.5], [2.36, 2.74, 42.5], [2.36, 2.74, 40.47], [3.69, 1.36, 40.47], [3.69, 1.36, 38.43], [2.36, 2.74, 38.43], [2.37, 2.76, 36.37], [3.7, 1.34, 36.36], [3.68, 1.38, 34.24], [2.34, 2.69, 34.35], [2.46, 2.86, 31.96], [3.73, 1.38, 32.25], [2.36, 10.97, 48.57], [3.7, 9.6, 48.66], [3.7, 9.6, 46.59], [2.36, 10.97, 46.58], [2.36, 10.97, 44.54], [3.69, 9.6, 44.54], [3.69, 9.6, 42.5], [2.36, 10.97, 42.5], [2.36, 10.97, 40.47], [3.69, 9.6, 40.47], [3.69, 9.6, 38.43], [2.36, 10.97, 38.43], [2.36, 10.97, 36.44], [3.69, 9.62, 36.39], [3.71, 9.6, 34.51], [2.37, 10.97, 34.18], [2.39, 10.96, 32.15], [3.73, 9.84, 31.26], [2.36, 8.22, 48.57], [3.7, 6.85, 48.66], [3.7, 6.85, 46.59], [2.36, 8.23, 46.58], [2.36, 8.23, 44.54], [3.69, 6.85, 44.54], [3.69, 6.85, 42.5], [2.36, 8.23, 42.5], [2.36, 8.23, 40.47], [3.69, 6.85, 40.47], [3.69, 6.85, 38.43], [2.36, 8.23, 38.43], [2.35, 8.2, 36.38], [3.69, 6.87, 36.41], [3.71, 6.83, 34.23], [2.38, 8.27, 34.3], [2.26, 8.11, 32.34], [3.68, 6.96, 32.25], [2.36, 5.48, 48.57], [3.7, 4.11, 48.66], [3.7, 4.11, 46.59], [2.36, 5.48, 46.58], [2.36, 5.48, 44.54], [3.69, 4.11, 44.54], [3.69, 4.11, 42.5], [2.36, 5.48, 42.5], [2.36, 5.48, 40.47], [3.69, 4.11, 40.47], [3.69, 4.11, 38.43], [2.36, 5.48, 38.43], [2.36, 5.48, 36.36], [3.69, 4.09, 36.39], [3.67, 4.14, 34.32], [2.36, 5.49, 34.41], [2.34, 5.5, 32.0], [3.67, 4.18, 32.43], [5.03, 2.73, 48.57], [1.03, 1.36, 48.66], [1.03, 1.36, 46.59], [5.03, 2.74, 46.58], [5.03, 2.74, 44.54], [1.03, 1.36, 44.54], [1.03, 1.36, 42.5], [5.03, 2.74, 42.5], [5.03, 2.74, 40.47], [1.03, 1.36, 40.47], [1.03, 1.36, 38.43], [5.03, 2.74, 38.43], [5.02, 2.76, 36.38], [1.03, 1.34, 36.39], [1.04, 1.36, 34.51], [5.05, 2.69, 34.3], [4.93, 2.85, 32.34], [1.07, 1.13, 31.26], [5.03, 10.97, 48.57], [1.03, 9.6, 48.66], [1.03, 9.6, 46.59], [5.03, 10.97, 46.58], [5.03, 10.97, 44.54], [1.03, 9.6, 44.54], [1.03, 9.6, 42.5], [5.03, 10.97, 42.5], [5.03, 10.97, 40.47], [1.03, 9.6, 40.47], [1.03, 9.6, 38.43], [5.03, 10.97, 38.43], [5.03, 10.97, 36.44], [1.03, 9.62, 36.36], [1.02, 9.58, 34.24], [5.04, 10.97, 34.18], [5.06, 10.98, 32.15], [1.06, 9.59, 32.25], [5.03, 8.22, 48.57], [1.03, 6.85, 48.66], [1.03, 6.85, 46.59], [5.03, 8.23, 46.58], [5.03, 8.23, 44.54], [1.03, 6.85, 44.54], [1.03, 6.85, 42.5], [5.03, 8.23, 42.5], [5.03, 8.23, 40.47], [1.03, 6.85, 40.47], [1.03, 6.85, 38.43], [5.03, 8.23, 38.43], [5.03, 8.2, 36.37], [1.03, 6.87, 36.39], [1.0, 6.82, 34.32], [5.01, 8.27, 34.35], [5.12, 8.1, 31.96], [1.0, 6.79, 32.43], [5.03, 5.48, 48.57], [1.03, 4.11, 48.66], [1.03, 4.11, 46.59], [5.03, 5.48, 46.58], [5.03, 5.48, 44.54], [1.03, 4.11, 44.54], [1.03, 4.11, 42.5], [5.03, 5.48, 42.5], [5.03, 5.48, 40.47], [1.03, 4.11, 40.47], [1.03, 4.11, 38.43], [5.03, 5.48, 38.43], [5.03, 5.48, 36.36], [1.02, 4.09, 36.41], [1.04, 4.13, 34.23], [5.02, 5.47, 34.41], [5.01, 5.47, 32.0], [1.01, 4.0, 32.25]], "largest_force_eV_per_A": 0.078}, "run_times": ["structure search with the learned potential PET-MAD and D3 (252 atoms): 352 s on 16 vCPUs (Intel Xeon).", "r²SCAN+rVV10 potentials and edges of a bulk crystal in our DFT code, 2 runs (2 to 36 atoms): 4 to 29 s each on 16 vCPUs (AMD EPYC, Intel Xeon).", "HSE06 band edges of a bulk crystal in our DFT code (36 atoms): 14 s on 60 vCPUs (AMD EPYC).", "HSE06 band edges of a bulk crystal in our DFT code (2 atoms): 4 s on 16 vCPUs (AMD EPYC).", "r²SCAN+rVV10 relaxation of a slab in our DFT code, 3 runs (108 to 252 atoms): 147 to 1,196 s each on 16 vCPUs (Intel Xeon).", "r²SCAN+rVV10 single point of a slab in our DFT code, 3 runs (108 to 252 atoms): 67 to 328 s each on 16 vCPUs (Intel Xeon)."]}